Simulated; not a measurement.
{"series": "Adsorption of the compounds MMe3 on amorphous Si₃N₄ with 4.3 NH₂ and 4.3 NH per nm²", "what_changes": "the central atom M", "about": "These values are gathered from the members' own records, and the series may have further members that aren't given here. A pair of members is compared in the methods that have both. The methods disagree on it if two put it in opposite orders, each by more than any stated margin, and it's otherwise too close to tell if one is within that margin. Signs are counted likewise. A percentage is null where the mean size is within the margin. Agreement between methods doesn't show that they're right.", "quantities": [{"quantity": "adsorption energy, in eV", "methods_and_checks": ["Plane-wave PAW DFT, with one adsorbate in a periodic slab's cell. A learned potential proposed the poses, r²SCAN+rVV10 relaxed the best, and the other functionals took its lowest structure, which they relaxed again on metals and left as it was elsewhere, so another form may be lower in them. Each value is for the lowest structure found in which the adsorbate stays whole, counted from the clean slab and the free adsorbate, and is negative for binding. A member that reacted in every start, or in effect in its lowest structure, is missing. Reactions weren't searched for and no barrier was calculated, so a member with no remark on a lower product may be only metastable too. Members can also differ in their cell, as each one's coverage shows, and unlike surfaces in their slab's thickness and in how fully they're ended."], "members": [{"member": "AlMe3", "note": "0.9 per nm²; Al bonded to the surface's N at 2.04 Å; counted from a metastable form of the clean slab; counted from the monomer, though its vapour can be largely dimers; its class is unchecked against measurements", "r²SCAN+rVV10": -1.65, "rev-vdW-DF2": -1.46, "RPBE-D3": -1.5, "HSE06-D3": -1.79, "ωB97M-V": -1.66}, {"member": "GaMe3", "note": "0.9 per nm²; Ga bonded to the surface's N at 2.15 Å; counted from a metastable form of the clean slab; its class is unchecked against measurements", "r²SCAN+rVV10": -1.26, "rev-vdW-DF2": -1.07, "RPBE-D3": -1.1, "HSE06-D3": -1.38, "ωB97M-V": -1.26}, {"member": "InMe3", "note": "0.9 per nm²; In bonded to the surface's N at 2.38 Å; counted from a metastable form of the clean slab; the search also met a lower product of a reaction, at -2.53 eV in r²SCAN+rVV10; its class is unchecked against measurements", "r²SCAN+rVV10": -1.26, "rev-vdW-DF2": -1.04, "RPBE-D3": -1.08, "HSE06-D3": -1.38, "ωB97M-V": -1.27}], "agreement": {"margin": 0.05, "all methods": {"on_each_member's_sign": {"agree": 3, "disagree": 0}, "on_each_pair's_order": {"agree": 2, "disagree": 0, "too_close_to_tell": 1}}, "rev-vdW-DF2 against r²SCAN+rVV10": {"on_each_member's_sign": {"agree": 3, "disagree": 0}, "on_each_pair's_order": {"agree": 2, "disagree": 0, "too_close_to_tell": 1}, "mean_difference": 0.2, "mean_absolute_difference_as_percent_of_the_mean_size": 14.4, "mean_absolute_difference_in_changes_between_members_as_percent_of_their_mean_size": 7.7}, "RPBE-D3 against r²SCAN+rVV10": {"on_each_member's_sign": {"agree": 3, "disagree": 0}, "on_each_pair's_order": {"agree": 2, "disagree": 0, "too_close_to_tell": 1}, "mean_difference": 0.163, "mean_absolute_difference_as_percent_of_the_mean_size": 11.8, "mean_absolute_difference_in_changes_between_members_as_percent_of_their_mean_size": 7.7}, "HSE06-D3 against r²SCAN+rVV10": {"on_each_member's_sign": {"agree": 3, "disagree": 0}, "on_each_pair's_order": {"agree": 2, "disagree": 0, "too_close_to_tell": 1}, "mean_difference": -0.127, "mean_absolute_difference_as_percent_of_the_mean_size": 9.1, "mean_absolute_difference_in_changes_between_members_as_percent_of_their_mean_size": 5.1}, "ωB97M-V against r²SCAN+rVV10": {"on_each_member's_sign": {"agree": 3, "disagree": 0}, "on_each_pair's_order": {"agree": 2, "disagree": 0, "too_close_to_tell": 1}, "mean_difference": -0.00667, "mean_absolute_difference_as_percent_of_the_mean_size": 0.5, "mean_absolute_difference_in_changes_between_members_as_percent_of_their_mean_size": 2.6}}}]}